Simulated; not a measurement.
{"series": "Adsorption of InMe3 on amorphous Al₂O₃", "what_changes": "how the surface is ended", "about": "These values are gathered from the members' own records, and the series may have further members that aren't given here. A pair of members is compared in the methods that have both. The methods disagree on it if two put it in opposite orders, each by more than any stated margin, and it's otherwise too close to tell if one is within that margin. Signs are counted likewise. A percentage is null where the mean size is within the margin. Agreement between methods doesn't show that they're right.", "quantities": [{"quantity": "adsorption energy, in eV", "methods_and_checks": ["Plane-wave PAW DFT, with one adsorbate in a periodic slab's cell. A learned potential proposed the poses, r²SCAN+rVV10 relaxed the best, and the other functionals took its lowest structure, which they relaxed again on metals and left as it was elsewhere, so another form may be lower in them. Each value is for the lowest structure found in which the adsorbate stays whole, counted from the clean slab and the free adsorbate, and is negative for binding. A member that reacted in every start, or in effect in its lowest structure, is missing. Reactions weren't searched for and no barrier was calculated, so a member with no remark on a lower product may be only metastable too. Members can also differ in their cell, as each one's coverage shows, and unlike surfaces in their slab's thickness and in how fully they're ended."], "members": [{"member": "bare amorphous Al₂O₃", "note": "0.9 per nm²; C bonded to the surface's Al at 2.02 Å, with 1 In–C bond much stretched; the search also met a lower product of a reaction, at -2.36 eV in r²SCAN+rVV10; its class is unchecked against measurements; its own record has a doubt. ", "rev-vdW-DF2": -1.61, "RPBE-D3": -1.52, "HSE06-D3": -1.86, "ωB97M-V": -1.73}, {"member": "amorphous Al₂O₃ with 7.2 F per nm²", "note": "0.9 per nm²; C bonded to the surface's Al at 2.04 Å, with 1 Al–O bond of the slab opened; counted from a metastable form of the clean slab; the search also met a lower product of a reaction, at -1.89 eV in r²SCAN+rVV10; its class is unchecked against measurements", "r²SCAN+rVV10": -1.02, "rev-vdW-DF2": -0.85, "RPBE-D3": -0.76, "HSE06-D3": -0.98, "ωB97M-V": -0.93}, {"member": "amorphous Al₂O₃ with 7.2 OH per nm²", "note": "0.9 per nm²; In bonded to the surface's O at 2.29 Å, with 1 O–H bond of the slab opened; counted from a metastable form of the clean slab; the search also met a lower product of a reaction, at -1.37 eV in r²SCAN+rVV10; its class is unchecked against measurements", "r²SCAN+rVV10": -1.33, "rev-vdW-DF2": -1.03, "RPBE-D3": -1.07, "HSE06-D3": -1.37, "ωB97M-V": -1.36}]}]}